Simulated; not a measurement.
{"formula": "BeAs2", "space_group": "C2/c", "property": "Seebeck coefficient against doping and temperature", "of": {"carriers": "electrons"}, "method": {"name": "Boltzmann equation at a constant relaxation time, on r²SCAN's bands with spin–orbit coupling", "program": "The DFT code and BoltzTraP2 26.3.1", "known_error": "In our tests on 18 doped crystals with gaps under 1 eV in r²SCAN, it missed 76 measured coefficients by 24 μV/K in the median, and nine in ten by under 100."}, "notes": ["BoltzTraP2 interpolated the bands from 464 k-points that symmetry leaves distinct, and misses further points near the edges by about 3 meV.", "The undoped values hang on the gap, and the coefficient above all on the assumption that electrons and holes have the same relaxation time. At 300 K they hold only for a perfect crystal, since a real one's defects can outnumber so few carriers. At 300 K the coefficient can be tens of μV/K off, since the sums count no state over 18 kT from the Fermi level.", "Each mass is that of one parabolic band with as many electrons and the same conductivity or Seebeck coefficient. Those are of the electrons alone, and count the undoped crystal's own among them.", "The values without an axis are for grains of all orientations side by side. In so low a symmetry the axes are the conductivity's principal ones, which are found anew at each doping and temperature.", "While one sign of carrier conducts, the coefficient depends on how the relaxation time changes with energy, and not on its length. The second set of values has scattering in proportion to the density of states, which in doped crystals missed measurements by more, nearly always falling short, and sometimes had the wrong sign.", "The highest power factor is sought among the dopings of 10¹⁷ to 10²¹ per cm³ that give the coefficient the carriers' own sign, and leave the Fermi level within 0.5 eV of the gap.", "Doping only moves the Fermi level in the static crystal's bands, which is crude at 10²¹ per cm³. Phonon drag and polarons are left out, and whether the crystal can be so doped or so heated isn't calculated."], "caution": "Some of these results are doubtful; see the notes after them.", "values": {"net_doping_per_cm3": [1e+18, 1e+19, 1e+20, 1e+21], "seebeck_coefficient_microvolt_per_K": {"300 K": [-525, -328, -145, -47], "600 K": [-547, -420, -230, -85], "900 K": [-62, -387, -282, -114]}, "seebeck_coefficient_with_scattering_by_density_of_states_microvolt_per_K": {"300 K": [-477, -282, -106, -27], "600 K": [-257, -360, -174, -52], "900 K": [200, -165, -222, -78]}, "seebeck_coefficient_by_axis_microvolt_per_K": {"best conducting": {"300 K": [-521, -324, -145, -45], "600 K": [-560, -422, -232, -83], "900 K": [-124, -404, -284, -114]}, "second": {"300 K": [-521, -323, -136, -53], "600 K": [-534, -403, -212, -93], "900 K": [-8, -381, -296, -122]}, "third": {"300 K": [-541, -344, -158, -41], "600 K": [-540, -436, -245, -77], "900 K": [-34, -364, -265, -106]}}, "conductivity_over_relaxation_time_1e18_per_ohm_m_s": {"300 K": [0.069, 0.68, 6.5, 51], "600 K": [0.067, 0.61, 5.9, 49], "900 K": [0.35, 0.65, 5.5, 48]}, "conductivity_over_relaxation_time_by_axis_1e18_per_ohm_m_s": {"best conducting": {"300 K": [0.092, 0.91, 8.5, 71], "600 K": [0.089, 0.81, 7.9, 68], "900 K": [0.42, 0.85, 7.3, 65]}, "second": {"300 K": [0.067, 0.66, 6.2, 46], "600 K": [0.06, 0.54, 5.1, 46], "900 K": [0.33, 0.55, 4.7, 45]}, "third": {"300 K": [0.047, 0.47, 4.9, 34], "600 K": [0.053, 0.48, 4.8, 35], "900 K": [0.29, 0.53, 4.4, 34]}}, "undoped_seebeck_coefficient_microvolt_per_K": {"300 K": 116, "600 K": 27, "900 K": 20}, "undoped_seebeck_coefficient_with_scattering_by_density_of_states_microvolt_per_K": {"300 K": 813, "600 K": 374, "900 K": 232}, "undoped_seebeck_coefficient_by_axis_microvolt_per_K": {"best conducting": {"300 K": 23, "600 K": -39, "900 K": -42}, "second": {"300 K": 343, "600 K": 122, "900 K": 73}, "third": {"300 K": 6, "600 K": 18, "900 K": 45}}, "undoped_conductivity_over_relaxation_time_1e18_per_ohm_m_s": {"300 K": 4.5e-05, "600 K": 0.029, "900 K": 0.35}, "undoped_conductivity_over_relaxation_time_by_axis_1e18_per_ohm_m_s": {"best conducting": {"300 K": 5.5e-05, "600 K": 0.035, "900 K": 0.41}, "second": {"300 K": 4.1e-05, "600 K": 0.027, "900 K": 0.33}, "third": {"300 K": 3.9e-05, "600 K": 0.025, "900 K": 0.3}}, "undoped_carriers_of_each_sign_per_cm3": {"300 K": 270000000000000.0, "600 K": 2.1e+17, "900 K": 2.8e+18}, "fermi_level_above_the_conduction_band_bottom_eV": {"300 K": [-0.09, -0.03, 0.05, 0.24], "600 K": [-0.24, -0.12, 0.01, 0.23], "900 K": [-0.33, -0.23, -0.05, 0.21]}, "conductivity_mass_in_electron_masses": {"300 K": [0.41, 0.41, 0.43, 0.56], "600 K": [0.46, 0.46, 0.47, 0.57], "900 K": [0.51, 0.51, 0.52, 0.59]}, "seebeck_mass_in_electron_masses": {"300 K": [1.3, 1.3, 1.3, 1.6], "600 K": [1.3, 1.3, 1.3, 1.5], "900 K": [1.4, 1.4, 1.4, 1.4]}, "highest_power_factor_over_relaxation_time_1e10_W_per_m_K2_s": {"300 K": 14, "600 K": 39, "900 K": 66}, "doping_at_that_power_factor_per_cm3": {"300 K": 1e+20, "600 K": 4e+20, "900 K": 6e+20}, "seebeck_coefficient_at_that_power_factor_microvolt_per_K": {"300 K": -145, "600 K": -127, "900 K": -147}, "gap_of_these_bands_eV": 0.55}, "structure": {"cell": {"a": 10.694, "b": 10.692, "c": 8.369, "beta": 108.61}, "sites": [["Be", "8f", 0.0826, 0.1862, 0.0755], ["Be", "8f", 0.17, 0.4389, 0.4242], ["As", "4e", 0, 0.0746, 0.25], ["As", "4e", 0, 0.5503, 0.25], ["As", "8f", 0.0798, 0.3125, 0.5705], ["As", "8f", 0.1691, 0.0627, 0.9273], ["As", "8f", 0.2381, 0.3122, 0.2504]], "relaxed_in": "r²SCAN", "starting_structure": "a guess, made by putting other elements into another crystal's structure, and relaxing or resizing it with learned potentials"}, "ground_state": {"method": "r²SCAN", "program": "dft", "energy_above_hull_meV_per_atom": 0, "magnetic_order": "none"}, "notes_on_the_results": {"notes": ["The undoped crystal's own electrons and holes change the coefficient by 10 μV/K or more up to 10¹⁸ per cm³ at 600 K and up to 10¹⁹ at 900 K, and the second set's often at heavier doping and lower temperature too. Those values hang on the gap, and on giving electrons and holes the same relaxation time. r²SCAN usually makes a gap too narrow. HSE06 gives these bands a gap of 0.92 eV.", "The bands have a gap of 0.55 eV, against a gap of 0.63 eV without spin–orbit coupling.", "Within 0.3 eV of their bottom, the conduction bands have minima at Γ (one valley), at a point near k = (0.29, 0, −0.56) (2 valleys, 0.01 eV higher), at Γ (one valley, 0.10 eV higher) and at Γ (one valley, 0.20 eV higher). Here k is in the reciprocal axes of the conventional cell. Valleys with a barrier of under 15 meV between them count as one.", "The remaining notes are on the crystal's structure and ground state.", "At its size, the gap in r²SCAN is typically 20 to 40% too narrow, by our tests, and can be under half the real one."]}, "run_times": {"this_property": ["r²SCAN+SOC single point with band energies, 6 runs (24 atoms, 45 k-points): from 30 s (bands at 18 k-points) to 2.2 min (bands at 132 k-points) on 16 vCPUs (AMD EPYC), summing to 8.3 min.", "BoltzTraP2, band interpolation and Boltzmann transport (24 atoms, 11 bands, 464 irreducible k-points): 13 s on 4 vCPUs (Intel Xeon).", "BoltzTraP2, band interpolation and search for valleys (24 atoms, 11 bands, 464 irreducible k-points): 11 s on 4 vCPUs (Intel Xeon).", "Together these used 2.2 vCPU-hours."]}}